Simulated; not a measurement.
{"material": "Cmcm TiSi₂(010) on P-62m CaAgP(10-10)", "family": "metals on semiconductors and insulators", "design": {"substrate": "CaAgP", "film": "TiSi2 Cmcm", "fit": 1}, "method": "One abrupt interface between two stoichiometric slabs in vacuum, at 0 K, with the film strained to the substrate. Indices are on the axes of each space group's standard setting. Each crystal was relaxed beforehand in r²SCAN+rVV10 in VASP. The learned potential PET-MAD ranked its faces and endings, and with D3 chose the arrangement, and but for magnetic metals and some other magnets set the film's thinning and inner displacements and each slab's far face, which DFT holds as they are. r²SCAN+rVV10 in our DFT code (PAW, 480 eV, dipole correction) relaxed up to 6 Å on each side of the interface, and the same atoms of each slab alone, for up to three pairs of endings. The values are those of the pair with the highest work of separation less the cost of its two cuts, which is the potential's less what the bare slabs gain in DFT. Band edges are those of the unstrained bulk crystals in HSE06, plus any spin–orbit shift from r²SCAN in VASP, lined up by the atoms' potentials in each slab's middle, and followed to the interface along any field there.", "check_against_measurements": {"summary": "The barriers were compared with published measurements on 249 pairs, whatever face was measured and with a pair's two barriers related by its measured gap, and were 0.45 eV off for electrons and 0.53 for holes (root mean square), with the largest misses on wide gaps. Their differences between two substrates under one metal beat predicting none, though for electrons only narrowly without the gaps of over 5 eV, but those between two metals on one substrate didn't: they were 0.44 eV off against 0.38, though 70% of those measured at 0.2 eV or more had the right sign. The works were compared with those of 62 pairs, mostly from liquid drops on ceramics or glass and then raised by 28% (the median by which the solid metals' calculated surface energies exceed their liquids' measured surface tensions), and were 0.76 J/m² too high on average, most of all on nitrides, SiC and diamond, and their differences were worse than predicting none (1.04 against 0.54 J/m²). The dipole is unchecked. Where two metals' barriers were calculated to differ by 0.65 eV or more, the measured difference was typically a third of that, so a ranking of metals is the calculation's, and may not hold in real contacts. The 25 electron barriers that were calculated at 0.6 eV or less, with 1.5 eV or more for holes, were 0.5 eV too low on average. About a fifth of the library was added after this comparison: most of its magnets, ordered alloys and semimetals, every crystal of over 24 atoms, and those with Pr, Nd or a noble gas. Eleven electron barriers with those metals, seven of them Cr's, were then 0.77 eV off, or 0.43 without Cr on BN, which was 2.2 eV too low. Three more were stopped unfinished.", "properties": {"electron barrier": {"bar": "missed, with an error in a change of substrate of 0.63 eV, against a bar of 0.40 and 1.31 for predicting no change", "least_change_taken_as_resolved": "0.65 eV"}, "hole barrier": {"bar": "missed, with an error in a change of substrate of 0.80 eV, against a bar of 0.40 and 1.71 for predicting no change", "least_change_taken_as_resolved": "0.8 eV"}}, "failed": {"a barrier's change between two metals on one substrate": "an error of 0.44 eV, against a bar of 0.40 and 0.38 for predicting no change", "work of separation": "an error in a change of 1.04 J/m², against a bar of 0.45 and 0.54 for predicting no change"}}, "known_limit": "Against measurements of liquid metals on crystals with a gap, this method's works of separation did worse than predicting no change. They are those of ideal, clean faces, and can be many times the measured ones, above all on diamond, SiC and nitrides.", "warnings": ["Nothing tests how far the two crystals would react in time, or whether this interface could be grown. Other faces, endings or oxygen contents can give very different values."], "caution": "Some of these results are doubtful; see the notes after them.", "substrate": {"formula": "CaAgP", "space_group": "P-62m", "lattice_lengths_A": [7.004, 7.004, 4.173], "face": "(10-10)", "cells_in_the_ending": 1, "outer_planes_before_relaxing": "Ag, P at 0.5 Å, Ca at 1.0 Å, Ca at 2.0 Å", "on_the_relaxed_bare_face": "each element's outermost atom lies at a depth of 0.0 Å for Ag, 0.3 Å for P and 0.5 Å for Ca", "hse06_gap_eV": 0.14, "r2scan_rvv10_gap_without_spin_orbit_coupling_eV": 0.08, "spin_orbit_coupling_included": true, "bare_ionisation_energy_eV": 3.7, "bare_electron_affinity_eV": 3.56}, "film": {"formula": "TiSi2", "space_group": "Cmcm", "lattice_lengths_A": [3.522, 13.501, 3.563], "face": "(010)", "cells_in_the_ending": 1, "outer_planes_before_relaxing": "Ti, Si at 0.6 Å, Si at 2.2 Å, Ti at 2.8 Å", "on_the_relaxed_bare_face": "each element's outermost atom lies at a depth of 0.0 Å for Si and 0.5 Å for Ti", "note": "The lattice lengths are the unstrained crystal's, and the bare levels the strained film's.", "bare_work_function_eV": 3.89}, "fit": "7 cells of TiSi₂(010) on 3 of CaAgP(10-10), with [10-2] along [1-213], in 87.7 Å² and 192 atoms; the film is strained by +2.7% and −2.9% in the plane and +0.2% along its normal", "values": {"electron_barrier_eV": 0.07, "hole_barrier_eV": 0.07, "work_of_separation_J_per_m2": 2.32, "shortest_distance_across_A": 2.41, "interface_dipole_eV": 0.26}, "standard_errors": {"electron_barrier_eV": 0.2, "hole_barrier_eV": 0.2, "interface_dipole_eV": 0.2}, "definitions": {"electron_barrier_eV": "The substrate's conduction edge less the Fermi level.", "hole_barrier_eV": "The Fermi level less the substrate's valence edge.", "work_of_separation_J_per_m2": "The energy to part the interface into two relaxed slabs, with the film still strained.", "shortest_distance_across_A": "The shortest distance between an atom of the substrate and one of the film.", "interface_dipole_eV": "How far joining raises the film's levels against the substrate's, from where a common vacuum level puts them.", "standard_errors": "Rough allowances for tied endings, a field in a slab, charge in r²SCAN's bands or a semimetal's gap on the k-mesh. They aren't statistical, and leave out the method's own error."}, "search": ["the learned potential PET-MAD, with D3's dispersion, relaxed 72 placings of 9 pairs of endings, and has a work of separation of 2.54 J/m² for this one", "CaAgP ends, before relaxing and in one cell of its face, in Ag, P at 0.5 Å, Ca at 1.0 Å, Ca at 2.0 Å", "TiSi₂ ends, before relaxing and in one cell of its face, in Ti, Si at 0.6 Å, Si at 2.2 Å, Ti at 2.8 Å"], "other_endings": ["in the same DFT with CaAgP ending in CaAgP, Ag at 1.5 Å, P at 2.0 Å, Ca at 2.5 Å, which ranks 0.30 J/m² behind: electron barrier 0.07 eV, hole barrier 0.07 eV, dipole +0.72 eV and work of separation 2.01 J/m², with a bare ionisation energy of 3.24 eV for CaAgP and Ti–P nearest across (its joined cell's furthest atom, of Ag, moved 0.38 Å; less sure, for charge in r²SCAN's own bands)", "in the same DFT with TiSi₂ ending in Si, Ti at 0.6 Å, Si₂ at 2.6 Å, which ranks 0.34 J/m² behind: electron barrier −0.04 eV, hole barrier 0.18 eV, dipole +0.73 eV and work of separation 1.87 J/m², with a bare work function of 4.25 eV for TiSi₂ and Si–P nearest across (its joined cell's furthest atom, of P, moved 0.63 Å; less sure, for charge in r²SCAN's own bands and a negative barrier)"], "bonding": "shortest distance across 2.41 Å (Ti–P, the film's atom first); contacts within 1.17 times their covalent radii and 0.7 Å of both atoms' shortest: Ti–P 5.7 per nm² at 2.41–3.12 Å, Si–Ag 4.6 per nm² at 2.46–2.96 Å, Ti–Ag 6.8 per nm² at 2.74–3.08 Å, Si–Ca 2.3 per nm² at 3.06–3.13 Å, Ti–Ca 3.4 per nm² at 3.18–3.50 Å", "structure": {"cell_A": [[4.173, 7.004, 0.0], [-8.346, 7.004, 0.0], [0.0, 0.0, 50.4]], "symbols": "Ca Ag P Ag P Ca Ca P Ag Ca Ag P Ag P Ca Ca P Ag Ca Ag P Ag P Ca Ca P Ag Ca Ag P Ag P Ca Ca P Ag Ca Ag P Ag P Ca Ca P Ag Ca Ag P Ag P Ca Ca P Ag Ca Ag P Ag P Ca Ca P Ag Ca Ag P Ag P Ca Ca P Ag Ca Ag P Ag P Ca Ca P Ag Ca Ag P Ag P Ca Ca P Ag Ca Ag P Ag P Ca Ca P Ag Ca Ag P Ag P Ca Ca P Ag Si Si Ti Si Si Ti Si Si Ti Si Si Ti Si Si Ti Si Si Ti Si Si Ti Si Si Ti Si Si Ti Si Si Ti Si Si Ti Si Si Ti Si Si Ti Si Si Ti Si Si Ti Si Si Ti Si Si Ti Si Si Ti Si Si Ti Si Si Ti Si Si Ti Si Si Ti Si Si Ti Si Si Ti Si Si Ti Si Si Ti Si Si Ti Si Si Ti", "substrate_atoms": 108, "positions_from_the_learned_potential_A": [[-4.17, 9.83, 7.29], [-6.26, 5.46, 7.43], [0.0, 0.02, 7.28], [-2.09, 7.92, 8.75], [-2.09, 10.5, 9.16], [-4.17, 12.6, 9.76], [-4.17, 9.03, 10.79], [-6.26, 7.0, 11.3], [-2.09, 11.39, 11.77], [-4.17, 13.4, 13.29], [-2.09, 8.75, 13.29], [-4.17, 10.51, 13.29], [-2.09, 11.39, 14.81], [-2.09, 7.0, 15.31], [-4.17, 9.06, 15.79], [-4.17, 12.56, 16.85], [-2.09, 10.51, 17.33], [-2.09, 7.88, 17.83], [-4.17, 9.89, 19.36], [-2.09, 12.25, 19.36], [-4.17, 14.01, 19.36], [-2.09, 7.88, 20.88], [-2.09, 10.51, 21.38], [-4.17, 12.56, 21.86], [-4.17, 9.06, 22.92], [-6.26, 7.0, 23.4], [-2.09, 11.39, 23.9], [-4.16, 13.41, 25.39], [-2.07, 8.76, 25.42], [-4.13, 10.5, 25.45], [-2.06, 11.41, 26.97], [-2.07, 6.97, 27.42], [-4.08, 9.05, 28.01], [-4.32, 12.57, 28.91], [-2.14, 10.72, 29.56], [-1.9, 7.59, 29.85], [-0.0, 2.83, 7.29], [2.09, 5.46, 7.43], [0.0, 7.02, 7.28], [-6.26, 7.92, 8.75], [-6.26, 10.5, 9.16], [-0.0, 5.59, 9.76], [-0.0, 2.03, 10.79], [2.09, 7.0, 11.3], [2.09, 4.38, 11.77], [0.0, 6.39, 13.29], [-6.26, 8.75, 13.29], [0.0, 3.5, 13.29], [2.09, 4.38, 14.81], [-6.26, 7.0, 15.31], [0.0, 2.06, 15.79], [-0.0, 5.56, 16.85], [-6.26, 10.51, 17.33], [-6.26, 7.88, 17.83], [-0.0, 2.89, 19.36], [2.09, 5.25, 19.36], [-0.0, 7.0, 19.36], [-6.26, 7.88, 20.88], [2.09, 3.5, 21.38], [0.0, 5.56, 21.86], [0.0, 2.06, 22.92], [2.09, 7.0, 23.4], [2.09, 4.38, 23.9], [-0.03, 6.39, 25.4], [-6.22, 8.76, 25.41], [-0.02, 3.51, 25.39], [2.08, 4.37, 26.83], [-6.27, 7.01, 27.41], [-0.05, 2.03, 27.83], [0.05, 5.4, 29.0], [-6.27, 10.43, 29.22], [-6.36, 7.88, 29.83], [-0.0, 9.83, 7.29], [-2.08, 5.46, 7.43], [-4.17, 7.02, 7.28], [2.08, 7.92, 8.75], [-2.09, 3.49, 9.16], [-4.17, 5.59, 9.76], [-0.0, 9.03, 10.79], [-2.09, 7.0, 11.3], [-2.09, 4.38, 11.77], [-4.17, 6.39, 13.29], [2.09, 8.75, 13.29], [0.0, 10.51, 13.29], [-2.09, 4.38, 14.81], [2.09, 7.0, 15.31], [-0.0, 9.06, 15.79], [-4.17, 5.56, 16.85], [-2.09, 3.5, 17.33], [2.09, 7.88, 17.83], [-0.0, 9.89, 19.36], [-2.09, 5.25, 19.36], [-4.17, 7.0, 19.36], [2.09, 7.88, 20.88], [-2.09, 3.5, 21.38], [-4.17, 5.56, 21.86], [0.0, 9.06, 22.92], [-2.09, 7.0, 23.4], [-2.09, 4.38, 23.9], [-4.17, 6.4, 25.44], [2.05, 8.76, 25.38], [-4.17, 3.52, 25.44], [-2.09, 4.36, 26.97], [2.04, 7.0, 27.31], [-0.04, 9.11, 27.94], [-4.2, 5.54, 29.1], [-2.0, 3.46, 29.54], [1.94, 7.81, 29.71], [2.23, 7.73, 43.12], [-1.34, 3.22, 43.1], [1.34, 9.23, 41.09], [-0.45, 1.73, 40.57], [-3.73, 3.73, 38.97], [-1.34, 3.23, 38.35], [1.34, 9.24, 36.4], [-0.45, 1.73, 36.35], [2.24, 7.75, 34.4], [-1.34, 3.24, 33.74], [1.32, 9.25, 32.18], [-2.19, 4.72, 31.69], [-3.73, 3.73, 43.12], [-3.13, 6.22, 43.1], [-4.62, 5.23, 41.09], [-2.24, 4.73, 40.57], [-5.51, 6.73, 38.97], [-3.13, 6.23, 38.35], [-4.62, 5.23, 36.4], [-2.23, 4.74, 36.36], [-3.73, 3.74, 34.43], [-3.12, 6.23, 33.82], [-4.56, 5.23, 32.2], [-4.04, 7.7, 31.83], [-0.75, 5.73, 43.12], [-0.15, 8.22, 43.1], [-1.64, 7.23, 41.09], [0.74, 6.73, 40.57], [-2.53, 8.73, 38.97], [-0.15, 8.23, 38.35], [-1.64, 7.24, 36.41], [0.75, 6.74, 36.36], [-0.72, 5.72, 34.42], [-0.16, 8.28, 33.81], [-1.65, 7.25, 32.26], [-1.05, 9.78, 31.63], [-5.52, 6.73, 43.12], [-4.92, 9.23, 43.1], [-6.41, 8.23, 41.09], [-4.03, 7.73, 40.57], [1.04, 2.73, 38.97], [-4.92, 9.23, 38.35], [-6.42, 8.24, 36.4], [-4.03, 7.73, 36.36], [-5.54, 6.73, 34.4], [-4.93, 9.25, 33.78], [-6.44, 8.22, 32.25], [-5.83, 10.72, 31.58], [-2.54, 8.73, 43.12], [-1.94, 11.23, 43.1], [-3.43, 10.23, 41.09], [-1.05, 9.73, 40.57], [-4.32, 11.74, 38.97], [-1.94, 11.24, 38.35], [-3.43, 10.24, 36.41], [-1.05, 9.74, 36.37], [-2.54, 8.75, 34.43], [-1.94, 11.21, 33.71], [-3.45, 10.19, 32.12], [-2.76, 12.62, 31.65], [1.04, 2.73, 43.12], [1.64, 5.22, 43.1], [0.15, 4.23, 41.09], [-5.82, 10.73, 40.57], [-0.75, 5.73, 38.97], [1.64, 5.23, 38.35], [0.16, 4.23, 36.39], [-5.81, 10.73, 36.36], [1.03, 2.72, 34.41], [1.71, 5.25, 33.72], [0.18, 4.3, 32.17], [0.72, 6.78, 31.88], [-4.33, 11.73, 43.12], [-7.9, 7.22, 43.1], [3.13, 6.23, 41.09], [-2.83, 12.73, 40.57], [2.23, 7.73, 38.97], [-7.9, 7.23, 38.35], [3.13, 6.23, 36.39], [-2.83, 12.73, 36.35], [-4.31, 11.72, 34.41], [-7.96, 7.17, 33.67], [3.16, 6.25, 31.88], [-0.47, 1.85, 31.61]], "relaxed_positions_A": [[-4.17, 9.83, 7.29], [-6.26, 5.46, 7.43], [0.0, 0.02, 7.28], [-2.09, 7.92, 8.75], [-2.09, 10.5, 9.16], [-4.17, 12.6, 9.76], [-4.17, 9.03, 10.79], [-6.26, 7.0, 11.3], [-2.09, 11.39, 11.77], [-4.17, 13.4, 13.29], [-2.09, 8.75, 13.29], [-4.17, 10.51, 13.29], [-2.09, 11.39, 14.81], [-2.09, 7.0, 15.31], [-4.17, 9.06, 15.79], [-4.17, 12.56, 16.85], [-2.09, 10.51, 17.33], [-2.09, 7.88, 17.83], [-4.17, 9.89, 19.36], [-2.09, 12.25, 19.36], [-4.17, 14.01, 19.36], [-2.09, 7.88, 20.88], [-2.09, 10.51, 21.38], [-4.17, 12.56, 21.86], [-4.17, 9.06, 22.92], [-6.26, 7.0, 23.4], [-2.09, 11.39, 23.9], [-4.17, 13.39, 25.4], [-2.07, 8.75, 25.43], [-4.14, 10.5, 25.44], [-2.05, 11.42, 26.95], [-2.08, 6.98, 27.41], [-4.1, 9.03, 28.01], [-4.28, 12.55, 28.92], [-2.1, 10.63, 29.51], [-1.95, 7.6, 29.86], [-0.0, 2.83, 7.29], [2.09, 5.46, 7.43], [0.0, 7.02, 7.28], [-6.26, 7.92, 8.75], [-6.26, 10.5, 9.16], [-0.0, 5.59, 9.76], [-0.0, 2.03, 10.79], [2.09, 7.0, 11.3], [2.09, 4.38, 11.77], [0.0, 6.39, 13.29], [-6.26, 8.75, 13.29], [0.0, 3.5, 13.29], [2.09, 4.38, 14.81], [-6.26, 7.0, 15.31], [0.0, 2.06, 15.79], [0.0, 5.56, 16.85], [-6.26, 10.51, 17.33], [-6.26, 7.88, 17.83], [0.0, 2.89, 19.36], [2.09, 5.25, 19.36], [0.0, 7.0, 19.36], [-6.26, 7.88, 20.88], [2.09, 3.5, 21.38], [0.0, 5.56, 21.86], [0.0, 2.06, 22.92], [2.09, 7.0, 23.4], [2.09, 4.38, 23.9], [-0.02, 6.38, 25.41], [-6.23, 8.74, 25.41], [-0.02, 3.5, 25.38], [2.09, 4.36, 26.85], [-6.27, 7.02, 27.42], [-0.04, 2.04, 27.84], [0.06, 5.44, 29.04], [-6.28, 10.4, 29.26], [-6.37, 7.86, 29.86], [-0.0, 9.83, 7.29], [-2.08, 5.46, 7.43], [-4.17, 7.02, 7.28], [2.08, 7.92, 8.75], [-2.09, 3.49, 9.16], [-4.17, 5.59, 9.76], [-0.0, 9.03, 10.79], [-2.09, 7.0, 11.3], [-2.09, 4.38, 11.77], [-4.17, 6.39, 13.29], [2.09, 8.75, 13.29], [0.0, 10.51, 13.29], [-2.09, 4.38, 14.81], [2.09, 7.0, 15.31], [0.0, 9.06, 15.79], [-4.17, 5.56, 16.85], [-2.09, 3.5, 17.33], [2.09, 7.88, 17.83], [0.0, 9.89, 19.36], [-2.09, 5.25, 19.36], [-4.17, 7.0, 19.36], [2.09, 7.88, 20.88], [-2.09, 3.5, 21.38], [-4.17, 5.56, 21.86], [0.0, 9.06, 22.92], [-2.09, 7.0, 23.4], [-2.09, 4.38, 23.9], [-4.17, 6.39, 25.44], [2.05, 8.75, 25.4], [-4.17, 3.51, 25.43], [-2.1, 4.39, 26.97], [2.05, 6.98, 27.34], [-0.03, 9.09, 27.96], [-4.21, 5.54, 29.12], [-2.01, 3.48, 29.51], [2.01, 7.84, 29.73], [2.23, 7.73, 43.19], [-1.34, 3.22, 43.16], [1.34, 9.23, 41.16], [-0.45, 1.73, 40.64], [-3.73, 3.73, 39.04], [-1.34, 3.23, 38.42], [1.34, 9.24, 36.45], [-0.45, 1.73, 36.41], [2.23, 7.76, 34.44], [-1.32, 3.27, 33.77], [1.33, 9.27, 32.23], [-2.18, 4.76, 31.7], [-3.73, 3.73, 43.19], [-3.13, 6.22, 43.16], [-4.62, 5.23, 41.16], [-2.24, 4.73, 40.64], [-5.51, 6.73, 39.04], [-3.13, 6.23, 38.42], [-4.61, 5.23, 36.44], [-2.22, 4.74, 36.42], [-3.71, 3.74, 34.47], [-3.11, 6.23, 33.85], [-4.56, 5.23, 32.22], [-4.05, 7.7, 31.88], [-0.75, 5.73, 43.19], [-0.15, 8.23, 43.16], [-1.64, 7.23, 41.16], [0.74, 6.73, 40.64], [-2.53, 8.73, 39.04], [-0.15, 8.23, 38.42], [-1.64, 7.24, 36.45], [0.75, 6.74, 36.42], [-0.71, 5.73, 34.47], [-0.17, 8.28, 33.84], [-1.64, 7.25, 32.28], [-1.04, 9.76, 31.6], [-5.52, 6.73, 43.19], [-4.92, 9.23, 43.16], [-6.41, 8.23, 41.16], [-4.03, 7.73, 40.64], [1.04, 2.73, 39.04], [-4.92, 9.23, 38.42], [-6.42, 8.23, 36.43], [-4.03, 7.73, 36.42], [-5.54, 6.73, 34.43], [-4.93, 9.23, 33.84], [-6.43, 8.22, 32.31], [-5.8, 10.74, 31.6], [-2.54, 8.73, 43.19], [-1.94, 11.23, 43.16], [-3.43, 10.23, 41.16], [-1.05, 9.73, 40.64], [-4.32, 11.74, 39.04], [-1.94, 11.24, 38.42], [-3.43, 10.24, 36.45], [-1.05, 9.74, 36.42], [-2.54, 8.74, 34.47], [-1.92, 11.21, 33.76], [-3.44, 10.19, 32.2], [-2.79, 12.65, 31.72], [1.04, 2.73, 43.19], [1.64, 5.22, 43.16], [0.15, 4.23, 41.16], [-5.81, 10.73, 40.64], [-0.74, 5.73, 39.04], [1.64, 5.23, 38.42], [0.16, 4.23, 36.43], [-5.81, 10.74, 36.41], [1.04, 2.72, 34.45], [1.73, 5.27, 33.71], [0.19, 4.31, 32.21], [0.73, 6.8, 31.91], [-4.33, 11.73, 43.19], [-7.9, 7.22, 43.16], [3.13, 6.23, 41.16], [-2.83, 12.73, 40.64], [2.24, 7.73, 39.04], [-7.9, 7.23, 38.42], [3.13, 6.23, 36.43], [-2.83, 12.74, 36.4], [-4.3, 11.71, 34.45], [-7.99, 7.15, 33.67], [3.16, 6.28, 31.75], [-0.46, 1.84, 31.67]], "largest_force_eV_per_A": 0.056}, "notes_on_the_results": {"warnings": ["The Fermi level has reached r²SCAN's own valence band, whose carriers hold it back, so the barriers are less sure. The edges are read just behind the relaxed atoms."]}, "run_times": ["structure search with the learned potential PET-MAD and D3 (192 atoms): 318 s on 16 vCPUs (Intel Xeon).", "r²SCAN+rVV10 potentials and edges of a bulk crystal in our DFT code (9 atoms): 7 s on 16 vCPUs (AMD EPYC).", "HSE06 band edges of a bulk crystal in our DFT code (9 atoms): 9 s on 16 vCPUs (AMD EPYC).", "r²SCAN+rVV10 relaxation of a slab in our DFT code, 7 runs (84 to 192 atoms): 110 to 757 s each on 16 vCPUs (AMD EPYC, Intel Xeon).", "r²SCAN+rVV10 single point of a slab in our DFT code, 3 runs (192 atoms): 391 to 750 s each on 60 vCPUs (Intel Xeon).", "r²SCAN+rVV10 single point of a slab in our DFT code, 4 runs (84 to 108 atoms): 48 to 192 s each on 16 vCPUs (AMD EPYC)."]}